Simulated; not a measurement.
{"material": "P6₃/mmc Ta₂AlC(0001) on R-3m Ba₂NF(0001)", "family": "metals on semiconductors and insulators", "design": {"substrate": "Ba2NF", "film": "Ta2AlC", "fit": 1}, "method": "One abrupt interface between two stoichiometric slabs in vacuum, at 0 K, with the film strained to the substrate. Indices are on the axes of each space group's standard setting. Each crystal was relaxed beforehand in r²SCAN+rVV10 in VASP. The learned potential PET-MAD ranked its faces and endings, and with D3 chose the arrangement, and but for magnetic metals and some other magnets set the film's thinning and inner displacements and each slab's far face, which DFT holds as they are. r²SCAN+rVV10 in our DFT code (PAW, 480 eV, dipole correction) relaxed up to 6 Å on each side of the interface, and the same atoms of each slab alone, for up to three pairs of endings. The values are those of the pair with the highest work of separation less the cost of its two cuts, which is the potential's less what the bare slabs gain in DFT. Band edges are those of the unstrained bulk crystals in HSE06, plus any spin–orbit shift from r²SCAN in VASP, lined up by the atoms' potentials in each slab's middle, and followed to the interface along any field there.", "check_against_measurements": {"summary": "The barriers were compared with published measurements on 249 pairs, whatever face was measured and with a pair's two barriers related by its measured gap, and were 0.45 eV off for electrons and 0.53 for holes (root mean square), with the largest misses on wide gaps. Their differences between two substrates under one metal beat predicting none, though for electrons only narrowly without the gaps of over 5 eV, but those between two metals on one substrate didn't: they were 0.44 eV off against 0.38, though 70% of those measured at 0.2 eV or more had the right sign. The works were compared with those of 62 pairs, mostly from liquid drops on ceramics or glass and then raised by 28% (the median by which the solid metals' calculated surface energies exceed their liquids' measured surface tensions), and were 0.76 J/m² too high on average, most of all on nitrides, SiC and diamond, and their differences were worse than predicting none (1.04 against 0.54 J/m²). The dipole is unchecked. Where two metals' barriers were calculated to differ by 0.65 eV or more, the measured difference was typically a third of that, so a ranking of metals is the calculation's, and may not hold in real contacts. The 25 electron barriers that were calculated at 0.6 eV or less, with 1.5 eV or more for holes, were 0.5 eV too low on average. About a fifth of the library was added after this comparison: most of its magnets, ordered alloys and semimetals, every crystal of over 24 atoms, and those with Pr, Nd or a noble gas. Eleven electron barriers with those metals, seven of them Cr's, were then 0.77 eV off, or 0.43 without Cr on BN, which was 2.2 eV too low. Three more were stopped unfinished.", "properties": {"electron barrier": {"bar": "missed, with an error in a change of substrate of 0.63 eV, against a bar of 0.40 and 1.31 for predicting no change", "least_change_taken_as_resolved": "0.65 eV"}, "hole barrier": {"bar": "missed, with an error in a change of substrate of 0.80 eV, against a bar of 0.40 and 1.71 for predicting no change", "least_change_taken_as_resolved": "0.8 eV"}}, "failed": {"a barrier's change between two metals on one substrate": "an error of 0.44 eV, against a bar of 0.40 and 0.38 for predicting no change", "work of separation": "an error in a change of 1.04 J/m², against a bar of 0.45 and 0.54 for predicting no change"}}, "known_limit": "Against measurements of liquid metals on crystals with a gap, this method's works of separation did worse than predicting no change. They are those of ideal, clean faces, and can be many times the measured ones, above all on diamond, SiC and nitrides. Our DFT code often warns that a k-mesh, which is shifted off Γ, lacks the crystal's symmetry. For 107 bulk crystals with that warning, the HSE06 gaps were within 0.1 eV of VASP's. Its effect on the slabs is untested.", "warnings": ["Nothing tests how far the two crystals would react in time, or whether this interface could be grown. Other faces, endings or oxygen contents can give very different values."], "caution": "Some of these results are doubtful; see the notes after them.", "substrate": {"formula": "Ba2NF", "space_group": "R-3m", "lattice_lengths_A": [3.977, 3.977, 19.709], "face": "(0001)", "cells_in_the_ending": 2, "outer_planes_before_relaxing": "F, Ba₂ at 1.8 Å", "on_the_relaxed_bare_face": "each element's outermost atom lies at a depth of 0.0 Å for F, 1.2 Å for Ba and 2.7 Å for N", "hse06_gap_eV": 1.84, "r2scan_rvv10_gap_without_spin_orbit_coupling_eV": 1.1, "spin_orbit_coupling_included": true, "bare_ionisation_energy_eV": 3.39, "bare_electron_affinity_eV": 1.55}, "film": {"formula": "Ta2AlC", "space_group": "P6_3/mmc", "lattice_lengths_A": [3.068, 3.068, 13.912], "face": "(0001)", "cells_in_the_ending": 1, "outer_planes_before_relaxing": "Ta, C at 1.3 Å, Ta at 2.5 Å", "on_the_relaxed_bare_face": "each element's outermost atom lies at a depth of 0.0 Å for Ta, 1.2 Å for C and 4.8 Å for Al", "note": "The lattice lengths are the unstrained crystal's, and the bare levels the strained film's.", "bare_work_function_eV": 5.2}, "fit": "7 cells of Ta₂AlC(0001) on 4 of Ba₂NF(0001), with [1-540] along [1-210], in 54.8 Å² and 120 atoms; the film is strained by −2.0% and −2.0% in the plane and +1.8% along its normal", "values": {"electron_barrier_eV": 1.24, "hole_barrier_eV": 0.6, "work_of_separation_J_per_m2": 1.36, "shortest_distance_across_A": 2.01, "interface_dipole_eV": 2.42}, "standard_errors": {}, "definitions": {"electron_barrier_eV": "The substrate's conduction edge less the Fermi level.", "hole_barrier_eV": "The Fermi level less the substrate's valence edge.", "work_of_separation_J_per_m2": "The energy to part the interface into two relaxed slabs, with the film still strained.", "shortest_distance_across_A": "The shortest distance between an atom of the substrate and one of the film.", "interface_dipole_eV": "How far joining raises the film's levels against the substrate's, from where a common vacuum level puts them."}, "search": ["the learned potential PET-MAD, with D3's dispersion, relaxed 32 placings of 2 pairs of endings, and has a work of separation of 1.49 J/m² for this one", "Ba₂NF(0001) is made neutral by a partly filled outer plane, and ends, before relaxing and in 2 cells of its face, in F, Ba₂ at 1.8 Å", "Ta₂AlC ends, before relaxing and in one cell of its face, in Ta, C at 1.3 Å, Ta at 2.5 Å"], "other_endings": ["in the same DFT with Ta₂AlC ending in Al, Ta at 2.2 Å, which ranks 0.22 J/m² behind: electron barrier 0.70 eV, hole barrier 1.14 eV, dipole +2.05 eV and work of separation 1.24 J/m², with a bare work function of 4.30 eV for Ta₂AlC and Al–F nearest across (its joined cell's furthest atom, of F, moved 1.93 Å; less sure, for a rearranged joined cell)"], "bonding": "shortest distance across 2.01 Å (Ta–F, the film's atom first); contacts within 1.17 times their covalent radii and 0.7 Å of both atoms' shortest: Ta–F 3.7 per nm² at 2.01–2.04 Å, Ta–Ba 11.0 per nm² at 3.71–4.16 Å", "structure": {"cell_A": [[-7.954, 0.0, 0.0], [3.977, -6.888, 0.0], [0.0, 0.0, 53.76]], "symbols": "F Ba Ba N N Ba Ba F F Ba Ba N N Ba Ba F F Ba Ba N N Ba Ba F F Ba Ba N N Ba Ba F F Ba Ba N N Ba Ba F F Ba Ba N N Ba Ba F F Ba Ba N N Ba Ba F F Ba Ba N N Ba Ba F Al Ta C Ta Al Ta C Ta Al Ta C Ta Al Ta C Ta Al Ta C Ta Al Ta C Ta Al Ta C Ta Al Ta C Ta Al Ta C Ta Al Ta C Ta Al Ta C Ta Al Ta C Ta Al Ta C Ta Al Ta C Ta", "substrate_atoms": 64, "positions_from_the_learned_potential_A": [[-2.01, -1.15, 7.04], [-3.94, -2.28, 8.39], [-0.06, -2.33, 8.3], [-2.0, -3.45, 9.79], [3.97, -6.88, 10.02], [-4.0, -4.6, 11.4], [-1.96, -1.13, 11.36], [0.0, -2.3, 13.26], [-3.98, -2.3, 13.26], [-1.99, -3.44, 15.04], [-0.0, -0.0, 15.04], [-1.99, -1.15, 16.55], [-3.98, -4.59, 16.55], [-3.98, -2.3, 18.05], [0.0, -2.3, 18.05], [0.0, -0.0, 19.83], [-1.99, -3.44, 19.83], [-1.99, -1.15, 21.61], [-3.98, -4.59, 21.61], [-0.0, -2.3, 23.12], [-3.98, -2.3, 23.12], [-1.99, -3.44, 24.62], [-5.97, -3.44, 24.62], [-3.98, -4.59, 26.4], [-1.99, -1.15, 26.4], [-0.04, -2.35, 28.31], [-4.01, -2.39, 28.31], [1.99, -3.5, 29.86], [-2.05, -3.41, 29.69], [-0.06, -4.62, 31.31], [-3.99, -4.77, 31.33], [0.03, -0.37, 32.71], [-0.02, -4.6, 7.04], [-1.95, -5.72, 8.39], [1.93, -5.78, 8.3], [-3.99, -0.0, 9.79], [1.98, -3.44, 10.02], [-5.99, -1.16, 11.4], [0.03, -4.57, 11.36], [1.99, -5.74, 13.26], [-1.99, -5.74, 13.26], [-3.98, -0.0, 15.04], [1.99, -3.44, 15.04], [-0.0, -4.59, 16.55], [-5.97, -1.15, 16.55], [-1.99, -5.74, 18.05], [1.99, -5.74, 18.05], [1.99, -3.44, 19.83], [-3.98, -0.0, 19.83], [-0.0, -4.59, 21.61], [-5.97, -1.15, 21.61], [1.99, -5.74, 23.12], [-1.99, -5.74, 23.12], [0.0, -6.89, 24.62], [-3.98, -6.89, 24.62], [-5.97, -1.15, 26.4], [-0.0, -4.59, 26.4], [1.92, -5.8, 28.32], [-2.03, -5.81, 28.28], [-0.05, -0.01, 29.65], [-0.07, -6.86, 29.85], [-2.01, -1.21, 31.32], [-5.88, -1.26, 31.35], [1.88, -5.67, 32.69], [0.61, -6.79, 46.72], [-2.8, -1.54, 44.48], [-4.5, -1.21, 43.2], [0.61, -6.79, 41.91], [-2.8, -1.54, 39.65], [0.63, -6.78, 37.4], [-4.5, -1.22, 36.15], [-2.83, -1.56, 34.88], [-1.09, -1.87, 46.72], [-0.53, -3.51, 44.48], [-2.23, -3.18, 43.2], [-1.1, -1.87, 41.91], [-0.53, -3.51, 39.65], [-1.09, -1.85, 37.4], [-2.23, -3.18, 36.15], [-0.53, -3.51, 34.88], [-4.5, -5.81, 46.72], [0.04, -0.56, 44.48], [-1.66, -0.23, 43.2], [-4.5, -5.8, 41.91], [0.04, -0.56, 39.65], [-4.51, -5.81, 37.38], [-1.66, -0.22, 36.07], [0.07, -0.57, 34.71], [1.18, -3.84, 46.72], [1.75, -5.48, 44.48], [0.04, -5.15, 43.2], [1.18, -3.84, 41.91], [1.75, -5.48, 39.65], [1.19, -3.84, 37.41], [0.06, -5.14, 36.13], [1.73, -5.46, 34.7], [-6.2, -0.89, 46.72], [-5.64, -2.53, 44.48], [0.61, -2.2, 43.2], [-6.21, -0.88, 41.91], [-5.64, -2.52, 39.65], [-6.21, -0.88, 37.41], [0.61, -2.19, 36.12], [-5.63, -2.53, 34.88], [-1.66, -4.82, 46.72], [-1.09, -6.46, 44.48], [-2.8, -6.13, 43.2], [-1.66, -4.82, 41.91], [-1.09, -6.46, 39.65], [-1.66, -4.82, 37.42], [-2.8, -6.14, 36.11], [-1.08, -6.45, 34.89], [-3.93, -2.86, 46.72], [-3.37, -4.49, 44.48], [-5.07, -4.16, 43.2], [-3.94, -2.85, 41.91], [-3.37, -4.49, 39.65], [-3.94, -2.85, 37.43], [-5.07, -4.17, 36.11], [-3.34, -4.47, 34.9]], "relaxed_positions_A": [[-2.01, -1.15, 7.04], [-3.94, -2.28, 8.39], [-0.06, -2.33, 8.3], [-2.0, -3.45, 9.79], [3.97, -6.88, 10.02], [-4.0, -4.6, 11.4], [-1.96, -1.13, 11.36], [0.0, -2.3, 13.26], [-3.98, -2.3, 13.26], [-1.99, -3.44, 15.04], [0.0, 0.0, 15.04], [-1.99, -1.15, 16.55], [-3.98, -4.59, 16.55], [-3.98, -2.3, 18.05], [0.0, -2.3, 18.05], [0.0, 0.0, 19.83], [-1.99, -3.44, 19.83], [-1.99, -1.15, 21.61], [-3.98, -4.59, 21.61], [0.0, -2.3, 23.12], [-3.98, -2.3, 23.12], [-1.99, -3.44, 24.62], [-5.97, -3.44, 24.62], [-3.98, -4.59, 26.4], [-1.99, -1.15, 26.4], [-0.04, -2.36, 28.21], [-4.01, -2.38, 28.22], [1.98, -3.52, 29.8], [-2.04, -3.43, 29.61], [-0.09, -4.66, 31.25], [-4.0, -4.74, 31.27], [-0.01, -0.31, 32.7], [-0.02, -4.6, 7.04], [-1.95, -5.72, 8.39], [1.93, -5.78, 8.3], [-3.99, -0.0, 9.79], [1.98, -3.44, 10.02], [-5.99, -1.16, 11.4], [0.03, -4.57, 11.36], [1.99, -5.74, 13.26], [-1.99, -5.74, 13.26], [-3.98, 0.0, 15.04], [1.99, -3.44, 15.04], [0.0, -4.59, 16.55], [-5.97, -1.15, 16.55], [-1.99, -5.74, 18.05], [1.99, -5.74, 18.05], [1.99, -3.44, 19.83], [-3.98, 0.0, 19.83], [0.0, -4.59, 21.61], [-5.97, -1.15, 21.61], [1.99, -5.74, 23.12], [-1.99, -5.74, 23.12], [0.0, -6.89, 24.62], [-3.98, -6.89, 24.62], [-5.97, -1.15, 26.4], [0.0, -4.59, 26.4], [1.94, -5.81, 28.25], [-2.03, -5.81, 28.2], [-0.02, -0.05, 29.61], [-0.04, -6.9, 29.77], [-2.06, -1.23, 31.25], [-5.98, -1.27, 31.23], [1.88, -5.71, 32.67], [0.65, -6.76, 46.7], [-2.76, -1.51, 44.46], [-4.46, -1.18, 43.18], [0.65, -6.75, 41.89], [-2.76, -1.51, 39.63], [0.67, -6.74, 37.35], [-4.47, -1.18, 36.13], [-2.8, -1.54, 34.89], [-1.05, -1.84, 46.7], [-0.49, -3.48, 44.46], [-2.19, -3.15, 43.18], [-1.06, -1.83, 41.89], [-0.49, -3.48, 39.63], [-1.04, -1.82, 37.36], [-2.2, -3.14, 36.13], [-0.51, -3.48, 34.87], [-4.46, -5.77, 46.7], [0.08, -0.52, 44.46], [-1.62, -0.2, 43.18], [-4.47, -5.77, 41.89], [0.08, -0.52, 39.63], [-4.47, -5.79, 37.34], [-1.62, -0.19, 36.01], [0.11, -0.54, 34.69], [1.22, -3.81, 46.7], [1.78, -5.44, 44.46], [0.08, -5.12, 43.18], [1.22, -3.8, 41.89], [1.78, -5.44, 39.63], [1.22, -3.8, 37.38], [0.1, -5.11, 36.1], [1.75, -5.41, 34.69], [-6.17, -0.85, 46.7], [-5.6, -2.49, 44.46], [0.65, -2.16, 43.18], [-6.17, -0.85, 41.89], [-5.6, -2.49, 39.63], [-6.17, -0.85, 37.38], [0.64, -2.15, 36.1], [-5.61, -2.5, 34.89], [-1.62, -4.79, 46.7], [-1.06, -6.43, 44.46], [-2.76, -6.1, 43.18], [-1.63, -4.79, 41.89], [-1.06, -6.43, 39.63], [-1.62, -4.79, 37.39], [-2.77, -6.11, 36.08], [-1.05, -6.42, 34.89], [-3.89, -2.82, 46.7], [-3.33, -4.46, 44.46], [-5.03, -4.13, 43.18], [-3.9, -2.82, 41.89], [-3.33, -4.46, 39.63], [-3.89, -2.82, 37.41], [-5.05, -4.14, 36.1], [-3.33, -4.44, 34.91]], "largest_force_eV_per_A": 0.074}, "notes_on_the_results": {"warnings": ["Ba₂NF's bare levels, and so the dipole, are those of its partly filled plane, and may be far from a real surface's. So may the line-up, where the crystals hardly bond.", "The joined cell has rearranged, moving an atom of F in Ba₂NF by 2.0 Å, and another search could end elsewhere."]}, "run_times": ["structure search with the learned potential PET-MAD and D3 (120 atoms): 164 s on 16 vCPUs (AMD EPYC).", "r²SCAN+rVV10 potentials and edges of a bulk crystal in our DFT code (4 atoms): 5 s on 16 vCPUs (AMD EPYC).", "HSE06 band edges of a bulk crystal in our DFT code (4 atoms): 5 s on 16 vCPUs (AMD EPYC).", "r²SCAN+rVV10 relaxation of a slab in our DFT code, 5 runs (56 to 120 atoms): 59 to 553 s each on 16 vCPUs (Intel Xeon).", "r²SCAN+rVV10 single point of a slab in our DFT code, 2 runs (120 atoms): 311 to 328 s each on 60 vCPUs (Intel Xeon).", "r²SCAN+rVV10 single point of a slab in our DFT code, 3 runs (56 to 64 atoms): 80 to 173 s each on 16 vCPUs (AMD EPYC, Intel Xeon)."]}